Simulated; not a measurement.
{"formula": "Sc7Rh2S2", "space_group": "Imm2", "property": "Bader charges", "method": {"name": "r²SCAN, with Bader's analysis of the density", "program": "our DFT code", "known_error": "In our tests on over 100 crystals, our DFT code's and VASP's mean charges of an element differed by 0.01 e in the median, and by about 0.3 e at most, in perchlorates, where our DFT code's match a calculation with all the electrons."}, "notes": ["Sites are numbered by element in the order of the structure's list, and are given only where an element's atoms differ by 0.05 e or more.", "A Bader charge is not an oxidation state: in a salt it's usually smaller, and in an alloy it also counts how the atoms share the space.", "Our own script averages the atoms' charges, and gives any maximum of the density on a bond between two like atoms of a non-metal or metalloid to those atoms.", "Electrons between the atoms, as in an electride, count as an atom's unless the density has a maximum there."], "structure": {"cell": {"a": 3.605, "b": 13.87, "c": 8.474}, "sites": [["Sc", "2a", 0, 0, 0], ["Sc", "4d", 0, 0.1184, 0.4034], ["Sc", "4d", 0, 0.3201, 0.6223], ["Sc", "4d", 0, 0.3658, 0.2451], ["Rh", "4d", 0, 0.239, 0.9271], ["S", "2a", 0, 0, 0.6518], ["S", "2b", 0, 0.5, 0.7491]], "relaxed_in": "r²SCAN", "starting_structure": "a guess, made by putting other elements into a structure that a learned potential had relaxed, and scaling its cell"}, "values": {"mean_charges_e": {"Sc": 1.34, "Rh": -3.0, "S": -1.69}, "charges_of_unlike_sites_e": {"Sc1": 0.99, "Sc2": 1.46, "Sc3": 1.31, "Sc4": 1.42, "S1": -1.66, "S2": -1.73}, "mean_basin_volumes_Å3": {"Sc": 13.1, "Rh": 34.2, "S": 25.8}}, "ground_state": {"method": "r²SCAN", "program": "our DFT code", "energy_above_hull_meV_per_atom": 20, "magnetic_order": "none"}, "run_times": {"this_property": ["Our DFT code, r²SCAN single point with Bader charges (11 atoms, 432 k-points): 60 s on 4 vCPUs (AMD EPYC)."]}}